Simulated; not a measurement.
{"material": "P2₁/c NdCuS₂(001) on R-3m RbSmS₂(0001)", "family": "junctions of semiconductors and insulators", "design": {"substrate": "RbSmS2", "film": "NdCuS2", "fit": 1}, "method": "One abrupt interface between two stoichiometric slabs in vacuum, at 0 K, with the film strained to the substrate. Indices are on the axes of each space group's standard setting. Each crystal was relaxed beforehand in r²SCAN+rVV10 in VASP. The learned potential PET-MAD ranked its faces and endings, and with D3 chose the arrangement, and but for magnetic metals and some other magnets set the film's thinning and inner displacements and each slab's far face, which DFT holds as they are. r²SCAN+rVV10 in our DFT code (PAW, 480 eV, dipole correction) relaxed up to 6 Å on each side of the interface, and the same atoms of each slab alone, for up to three pairs of endings. The values are those of the pair with the highest work of separation less the cost of its two cuts, which is the potential's less what the bare slabs gain in DFT. Band edges are those of the unstrained bulk crystals in HSE06, plus any spin–orbit shift from r²SCAN in VASP, lined up by the atoms' potentials in each slab's middle, and followed to the interface along any field there.", "check_against_measurements": {"summary": "The valence offsets were compared with published measurements on 103 pairs, whatever face was measured, and the conduction offsets on 40, many of them derived from measured gaps. They were 0.91 and 0.93 eV off (root mean square). Half of the valence offsets were within 0.38 eV, but 19 missed by over 1 eV, and the worst by 3.9 eV. Sorted afterwards, those with a face that is said to be made neutral by a partly filled plane, or with a warning of a field, did no better than predicting no change, and those with a gap of over 6 eV were about 1.2 eV off. The work and the dipole are unchecked. About a fifth of the library was added after this comparison: most of its magnets, ordered alloys and semimetals, every crystal of over 24 atoms, and those with Pr, Nd or a noble gas.", "properties": {"valence offset": {"bar": "missed, with a mean error in a change of 0.92 eV, against a bar of 0.35 and 1.76 for predicting no change", "least_change_taken_as_resolved": "0.95 eV"}, "conduction offset": {"bar": "missed, with a mean error in a change of 0.70 eV, against a bar of 0.35 and 1.42 for predicting no change", "least_change_taken_as_resolved": "0.95 eV"}}}, "known_limit": "Where our DFT code holds a lanthanide's 4f shell in the core, it uses pslibrary's PAW files with an added f projector. That projector was set by agreement with VASP, so a repeat in VASP isn't wholly independent.", "warnings": ["The 4f electrons of Nd and Sm are held in the core, as for a trivalent atom, by pslibrary's PAW files with an added f projector that was set by agreement with VASP.", "In real NdCuS₂, 4f levels can lie inside this gap, which may then be narrower, and neither code has them.", "Nothing tests how far the two crystals would react in time, or whether this interface could be grown. Other faces, endings or oxygen contents can give very different values."], "caution": "Some of these results are doubtful; see the notes after them.", "substrate": {"formula": "RbSmS2", "space_group": "R-3m", "lattice_lengths_A": [4.138, 4.138, 22.897], "face": "(0001)", "cells_in_the_ending": 2, "outer_planes_before_relaxing": "Rb, S₂ at 2.3 Å", "on_the_relaxed_bare_face": "each element's outermost atom lies at a depth of 0.0 Å for Rb, 2.0 Å for S and 3.5 Å for Sm", "hse06_gap_eV": 3.09, "r2scan_rvv10_gap_without_spin_orbit_coupling_eV": 2.55, "spin_orbit_coupling_included": true, "bare_ionisation_energy_eV": 2.3, "bare_electron_affinity_eV": -0.79}, "film": {"formula": "NdCuS2", "space_group": "P2_1/c", "lattice_lengths_A": [6.496, 7.172, 6.826], "face": "(001)", "cells_in_the_ending": 1, "outer_planes_before_relaxing": "S, Cu at 0.4 Å, NdS at 1.4 Å, NdS at 1.9 Å (the cut goes through a plane of S₂, and leaves it partly filled, with S)", "on_the_relaxed_bare_face": "each element's outermost atom lies at a depth of 0.0 Å for S, 1.3 Å for Cu and 1.4 Å for Nd", "note": "The lattice lengths are the unstrained crystal's, and the bare levels the strained film's.", "hse06_gap_eV": 2.07, "r2scan_rvv10_gap_without_spin_orbit_coupling_eV": 1.39, "spin_orbit_coupling_included": true, "bare_ionisation_energy_eV": 5.85, "bare_electron_affinity_eV": 3.77}, "fit": "2 cells of NdCuS₂(001) on 6 of RbSmS₂(0001), with [010] along [1-100], in 89.0 Å² and 184 atoms; the film is strained by −0.1% and −4.4% in the plane and +2.3% along its normal", "values": {"valence_offset_eV": -1.68, "conduction_offset_eV": -2.7, "work_of_separation_J_per_m2": 0.21, "shortest_distance_across_A": 3.16, "interface_dipole_eV": 1.86, "alignment": "staggered (type II), with the lower conduction edge in NdCuS₂ and the higher valence edge in RbSmS₂"}, "standard_errors": {"valence_offset_eV": 0.2, "conduction_offset_eV": 0.2, "interface_dipole_eV": 0.2}, "definitions": {"valence_offset_eV": "The film's valence edge less the substrate's.", "conduction_offset_eV": "The film's conduction edge less the substrate's.", "work_of_separation_J_per_m2": "The energy to part the interface into two relaxed slabs, with the film still strained.", "shortest_distance_across_A": "The shortest distance between an atom of the substrate and one of the film.", "interface_dipole_eV": "How far joining raises the film's levels against the substrate's, from where a common vacuum level puts them.", "standard_errors": "Rough allowances for tied endings, a field in a slab, charge in r²SCAN's bands or a semimetal's gap on the k-mesh. They aren't statistical, and leave out the method's own error."}, "search": ["the learned potential PET-MAD, with D3's dispersion, relaxed 32 placings, and has a work of separation of 0.35 J/m² for this one", "RbSmS₂(0001) is made neutral by a partly filled outer plane, and ends, before relaxing and in 2 cells of its face, in Rb, S₂ at 2.3 Å", "NdCuS₂ ends, before relaxing and in one cell of its face, in S, Cu at 0.4 Å, NdS at 1.4 Å, NdS at 1.9 Å (the cut goes through a plane of S₂, and leaves it partly filled, with S)", "the potential has no spin, and was given Y in place of Sm and La in place of Nd"], "other_endings": [], "bonding": "shortest distance across 3.16 Å (S–Rb, the film's atom first); contacts within 1.17 times their covalent radii and 0.7 Å of both atoms' shortest: S–Rb 3.4 per nm² at 3.16–3.53 Å, Cu–Rb 1.1 per nm² at 4.08 Å", "structure": {"cell_A": [[-6.207, -3.584, 0.0], [6.207, -10.752, 0.0], [0.0, 0.0, 64.0]], "symbols": "Rb S S Sm Sm S S Rb Rb S S Sm Sm S S Rb Rb S S Sm Sm S S Rb Rb S S Sm Sm S S Rb Rb S S Sm Sm S S Rb Rb S S Sm Sm S S Rb Rb S S Sm Sm S S Rb Rb S S Sm Sm S S Rb Rb S S Sm Sm S S Rb S Cu Nd S S Nd Cu S S Cu Nd S S Nd Cu S S Cu Nd S S Nd Cu S S Cu Nd S S Nd Cu S S Cu Nd S S Nd Cu S S Cu Nd S S Nd Cu S S Cu Nd S S Nd Cu S S Cu Nd S S Nd Cu S S Cu Nd S S Nd Cu S S Cu Nd S S Nd Cu S S Cu Nd S S Nd Cu S S Cu Nd S S Nd Cu S S Cu Nd S S Nd Cu S S Cu Nd S S Nd Cu S", "substrate_atoms": 72, "positions_from_the_learned_potential_A": [[-0.03, -7.19, 7.36], [-2.06, -8.36, 9.42], [-0.02, -4.79, 9.38], [2.08, -5.97, 10.8], [-2.1, -5.99, 10.86], [0.01, -7.16, 12.28], [2.05, -3.59, 12.27], [0.0, -4.78, 14.57], [-2.07, -8.36, 14.57], [-2.07, -5.97, 16.88], [2.07, -5.97, 16.88], [-4.14, -7.17, 18.39], [0.0, -7.17, 18.39], [0.0, -4.78, 19.89], [-2.07, -8.36, 19.89], [2.07, -5.97, 22.2], [-2.07, -5.97, 22.2], [-0.02, -7.18, 24.42], [-4.13, -7.15, 24.43], [-2.1, -8.38, 25.93], [0.01, -4.76, 25.89], [2.05, -5.98, 27.28], [-2.07, -5.95, 27.32], [-0.03, -7.21, 29.32], [-2.1, -3.6, 7.36], [-4.13, -4.77, 9.42], [4.12, -11.96, 9.38], [0.01, -2.38, 10.8], [2.04, -13.15, 10.86], [-2.06, -3.57, 12.28], [6.19, -10.76, 12.27], [-2.07, -1.19, 14.57], [-4.14, -4.78, 14.57], [-4.14, -2.39, 16.88], [-0.0, -2.39, 16.88], [-6.21, -3.58, 18.39], [-2.07, -3.58, 18.39], [-2.07, -1.19, 19.89], [-4.14, -4.78, 19.89], [0.0, -2.39, 22.2], [-4.14, -2.39, 22.2], [-2.09, -3.59, 24.43], [-6.19, -3.58, 24.44], [-4.16, -4.78, 25.96], [-2.06, -1.19, 25.92], [-0.02, -2.4, 27.31], [2.09, -13.12, 27.37], [-2.02, -3.56, 29.54], [2.04, -10.77, 7.36], [0.01, -11.94, 9.42], [2.05, -8.37, 9.38], [4.15, -9.55, 10.8], [-0.03, -9.57, 10.86], [2.08, -10.74, 12.28], [4.12, -7.18, 12.27], [2.07, -8.36, 14.57], [0.0, -11.95, 14.57], [-0.0, -9.56, 16.88], [4.14, -9.56, 16.88], [-2.07, -10.75, 18.39], [2.07, -10.75, 18.39], [2.07, -8.36, 19.89], [0.0, -11.95, 19.89], [4.14, -9.56, 22.2], [0.0, -9.56, 22.2], [2.06, -10.77, 24.42], [-2.05, -10.75, 24.43], [-0.01, -11.97, 25.95], [2.09, -8.36, 25.88], [4.12, -9.56, 27.3], [0.02, -9.57, 27.3], [2.12, -10.68, 29.5], [-4.14, -4.51, 56.64], [-5.25, -3.33, 55.04], [-2.37, -2.89, 55.22], [-1.45, -6.44, 54.89], [5.03, -11.05, 54.85], [-4.25, -6.43, 54.64], [0.21, -5.5, 53.37], [-0.48, -3.34, 53.19], [-3.88, -4.02, 53.12], [1.58, -12.62, 52.68], [-0.07, -0.94, 51.67], [-3.47, -7.05, 51.44], [0.23, -6.3, 51.14], [-2.04, -4.59, 51.0], [1.05, -4.46, 49.96], [-0.4, -2.78, 49.56], [-4.43, -3.83, 49.56], [-2.78, -7.53, 49.17], [-2.77, -2.0, 48.18], [-1.95, -5.69, 48.01], [1.73, -4.93, 47.66], [-4.77, -5.69, 47.48], [-0.29, -4.72, 46.5], [-0.96, -2.59, 46.1], [-4.32, -3.25, 46.11], [-1.9, -6.5, 45.7], [5.7, -10.9, 44.73], [-3.91, -6.29, 44.54], [-0.22, -5.52, 44.2], [-2.51, -3.84, 44.03], [0.61, -3.68, 43.04], [-0.85, -2.0, 42.64], [-4.88, -3.05, 42.65], [-3.23, -6.75, 42.25], [-0.11, -6.6, 41.26], [-2.4, -4.91, 41.09], [1.28, -4.15, 40.75], [-5.22, -4.91, 40.57], [-0.73, -3.94, 39.59], [-1.41, -1.81, 39.18], [1.44, -13.22, 39.19], [-2.34, -5.72, 38.78], [2.17, -4.75, 37.76], [-4.33, -5.52, 37.55], [-0.66, -4.75, 37.25], [-2.97, -3.06, 37.12], [0.18, -2.96, 36.03], [-1.34, -1.28, 35.61], [-2.15, -7.61, 35.58], [-3.68, -5.93, 35.31], [-0.51, -5.69, 34.26], [-2.98, -4.41, 33.72], [0.84, -3.28, 33.8], [-5.84, -4.09, 33.52], [-1.49, -2.79, 33.58], [-1.96, -1.18, 32.04], [-1.04, -9.89, 56.64], [-2.15, -8.71, 55.04], [0.73, -8.27, 55.22], [1.66, -11.82, 54.89], [1.92, -5.67, 54.85], [-1.15, -11.8, 54.64], [3.31, -10.88, 53.37], [2.62, -8.71, 53.19], [-0.78, -9.39, 53.12], [-1.52, -7.25, 52.68], [3.04, -6.31, 51.67], [-0.37, -12.43, 51.44], [3.33, -11.67, 51.14], [1.06, -9.96, 51.0], [4.16, -9.84, 49.96], [2.7, -8.16, 49.56], [-1.32, -9.21, 49.56], [0.32, -12.91, 49.17], [0.33, -7.38, 48.18], [1.15, -11.07, 48.01], [4.84, -10.3, 47.66], [-1.67, -11.07, 47.48], [2.82, -10.09, 46.5], [2.14, -7.97, 46.1], [-1.21, -8.63, 46.11], [1.21, -11.88, 45.7], [2.59, -5.52, 44.73], [-0.8, -11.66, 44.54], [2.88, -10.9, 44.2], [0.6, -9.21, 44.03], [3.71, -9.06, 43.04], [2.25, -7.38, 42.64], [-1.77, -8.43, 42.65], [-0.13, -12.13, 42.25], [2.99, -11.98, 41.26], [0.7, -10.29, 41.09], [4.39, -9.52, 40.75], [-2.12, -10.29, 40.57], [2.37, -9.32, 39.59], [1.69, -7.19, 39.18], [-1.66, -7.85, 39.19], [0.76, -11.1, 38.78], [5.29, -10.14, 37.75], [-1.23, -10.91, 37.55], [2.45, -10.14, 37.25], [0.14, -8.45, 37.13], [3.27, -8.36, 36.01], [1.78, -6.66, 35.66], [0.95, -13.02, 35.55], [-0.57, -11.32, 35.33], [2.59, -11.11, 34.21], [0.13, -9.8, 33.74], [3.96, -8.69, 33.8], [-2.71, -9.47, 33.59], [1.65, -8.22, 33.54], [1.2, -6.5, 32.15]], "relaxed_positions_A": [[-0.03, -7.19, 7.36], [-2.06, -8.36, 9.42], [-0.02, -4.79, 9.38], [2.08, -5.97, 10.8], [-2.1, -5.99, 10.86], [0.01, -7.16, 12.28], [2.05, -3.59, 12.27], [0.0, -4.78, 14.57], [-2.07, -8.36, 14.57], [-2.07, -5.97, 16.88], [2.07, -5.97, 16.88], [-4.14, -7.17, 18.39], [0.0, -7.17, 18.39], [0.0, -4.78, 19.89], [-2.07, -8.36, 19.89], [2.07, -5.97, 22.2], [-2.07, -5.97, 22.2], [-0.01, -7.17, 24.47], [-4.12, -7.15, 24.49], [-2.09, -8.37, 26.01], [0.02, -4.76, 25.97], [2.06, -5.98, 27.44], [-2.06, -5.95, 27.48], [-0.01, -7.19, 29.42], [-2.1, -3.6, 7.36], [-4.13, -4.77, 9.42], [4.12, -11.96, 9.38], [0.01, -2.38, 10.8], [2.04, -13.15, 10.86], [-2.06, -3.57, 12.28], [6.19, -10.76, 12.27], [-2.07, -1.19, 14.57], [-4.14, -4.78, 14.57], [-4.14, -2.39, 16.88], [0.0, -2.39, 16.88], [-6.21, -3.58, 18.39], [-2.07, -3.58, 18.39], [-2.07, -1.19, 19.89], [-4.14, -4.78, 19.89], [0.0, -2.39, 22.2], [-4.14, -2.39, 22.2], [-2.09, -3.58, 24.48], [-6.19, -3.58, 24.5], [-4.15, -4.78, 26.04], [-2.05, -1.19, 25.99], [-0.01, -2.4, 27.47], [2.1, -13.12, 27.54], [-1.98, -3.55, 29.6], [2.04, -10.77, 7.36], [0.01, -11.94, 9.42], [2.05, -8.37, 9.38], [4.15, -9.55, 10.8], [-0.03, -9.57, 10.86], [2.08, -10.74, 12.28], [4.12, -7.18, 12.27], [2.07, -8.36, 14.57], [0.0, -11.95, 14.57], [0.0, -9.56, 16.88], [4.14, -9.56, 16.88], [-2.07, -10.75, 18.39], [2.07, -10.75, 18.39], [2.07, -8.36, 19.89], [0.0, -11.95, 19.89], [4.14, -9.56, 22.2], [0.0, -9.56, 22.2], [2.06, -10.77, 24.48], [-2.04, -10.74, 24.48], [-0.0, -11.96, 26.03], [2.09, -8.36, 25.96], [4.13, -9.55, 27.46], [0.03, -9.57, 27.47], [2.15, -10.68, 29.57], [-4.14, -4.49, 56.55], [-5.25, -3.31, 54.96], [-2.37, -2.87, 55.14], [-1.45, -6.42, 54.8], [5.03, -11.03, 54.77], [-4.25, -6.4, 54.56], [0.21, -5.48, 53.28], [-0.48, -3.31, 53.11], [-3.88, -3.99, 53.03], [1.58, -12.6, 52.6], [-0.07, -0.91, 51.59], [-3.47, -7.03, 51.36], [0.23, -6.27, 51.06], [-2.04, -4.57, 50.92], [1.05, -4.44, 49.88], [-0.4, -2.76, 49.47], [-4.43, -3.81, 49.48], [-2.78, -7.51, 49.08], [-2.77, -1.98, 48.09], [-1.95, -5.67, 47.92], [1.73, -4.9, 47.58], [-4.77, -5.67, 47.4], [-0.29, -4.7, 46.42], [-0.96, -2.57, 46.01], [-4.32, -3.23, 46.02], [-1.9, -6.48, 45.62], [5.7, -10.88, 44.64], [-3.91, -6.27, 44.45], [-0.22, -5.5, 44.12], [-2.51, -3.81, 43.94], [0.6, -3.66, 42.96], [-0.85, -1.98, 42.56], [-4.88, -3.03, 42.56], [-3.23, -6.73, 42.17], [-0.12, -6.58, 41.18], [-2.4, -4.89, 41.01], [1.28, -4.13, 40.66], [-5.22, -4.89, 40.48], [-0.74, -3.92, 39.5], [-1.41, -1.79, 39.1], [1.44, -13.2, 39.11], [-2.35, -5.7, 38.7], [2.17, -4.72, 37.72], [-4.35, -5.5, 37.55], [-0.66, -4.74, 37.22], [-2.97, -3.06, 37.05], [0.15, -2.96, 36.02], [-1.33, -1.24, 35.66], [-2.14, -7.66, 35.55], [-3.69, -5.97, 35.33], [-0.51, -5.67, 34.31], [-2.99, -4.46, 33.77], [0.81, -3.28, 33.81], [-5.87, -4.16, 33.52], [-1.5, -2.85, 33.59], [-2.01, -1.16, 32.18], [-1.04, -9.87, 56.55], [-2.15, -8.68, 54.96], [0.73, -8.24, 55.14], [1.66, -11.8, 54.8], [1.92, -5.65, 54.77], [-1.15, -11.78, 54.56], [3.31, -10.86, 53.28], [2.62, -8.69, 53.11], [-0.78, -9.37, 53.03], [-1.52, -7.23, 52.6], [3.04, -6.29, 51.59], [-0.37, -12.41, 51.36], [3.33, -11.65, 51.06], [1.06, -9.94, 50.92], [4.16, -9.81, 49.88], [2.7, -8.14, 49.47], [-1.33, -9.19, 49.48], [0.32, -12.88, 49.08], [0.33, -7.36, 48.09], [1.15, -11.04, 47.92], [4.84, -10.28, 47.58], [-1.67, -11.05, 47.4], [2.82, -10.07, 46.42], [2.14, -7.94, 46.01], [-1.21, -8.6, 46.02], [1.21, -11.85, 45.62], [2.59, -5.5, 44.64], [-0.8, -11.64, 44.45], [2.88, -10.88, 44.12], [0.6, -9.19, 43.94], [3.71, -9.04, 42.96], [2.25, -7.36, 42.56], [-1.77, -8.41, 42.56], [-0.13, -12.11, 42.17], [2.99, -11.95, 41.18], [0.7, -10.26, 41.01], [4.39, -9.5, 40.66], [-2.12, -10.27, 40.48], [2.37, -9.29, 39.5], [1.69, -7.17, 39.1], [-1.66, -7.83, 39.11], [0.76, -11.08, 38.7], [5.28, -10.1, 37.71], [-1.24, -10.88, 37.55], [2.44, -10.14, 37.22], [0.14, -8.45, 37.05], [3.25, -8.35, 36.01], [1.78, -6.62, 35.69], [0.96, -13.06, 35.52], [-0.57, -11.36, 35.34], [2.59, -11.08, 34.28], [0.13, -9.84, 33.78], [3.94, -8.69, 33.82], [-2.72, -9.55, 33.58], [1.63, -8.25, 33.57], [1.15, -6.49, 32.28]], "largest_force_eV_per_A": 0.04}, "notes_on_the_results": {"warnings": ["RbSmS₂'s bare levels, and so the dipole, are those of its partly filled plane, and may be far from a real surface's. So may the line-up, where the crystals hardly bond.", "In the slab of NdCuS₂, the elements' potentials have shifted from the bulk's by amounts that differ by 0.25 eV, and their mean places its edges.", "NdCuS₂'s bare levels, and so the dipole, are those of its partly filled plane, and may be far from a real surface's. So may the line-up, where the crystals hardly bond.", "In r²SCAN's narrower gaps the two crystals' bands overlap, so charge that passes between them may make the offsets too small."]}, "run_times": ["structure search with the learned potential PET-MAD and D3 (184 atoms): 173 s on 16 vCPUs (Intel Xeon).", "r²SCAN+rVV10 potentials and edges of a bulk crystal in our DFT code, 2 runs (4 to 16 atoms): 11 s each on 16 vCPUs (AMD EPYC, Intel Xeon).", "HSE06 band edges of a bulk crystal in our DFT code, 2 runs (4 to 16 atoms): 29 to 49 s each on 16 vCPUs (AMD EPYC, Intel Xeon).", "r²SCAN+rVV10 relaxation of a slab in our DFT code, 3 runs (72 to 184 atoms): 68 to 1,571 s each on 16 vCPUs (AMD EPYC, Intel Xeon).", "r²SCAN+rVV10 single point of a slab in our DFT code, 3 runs (72 to 184 atoms): 89 to 793 s each on 16 vCPUs (Intel Xeon)."]}